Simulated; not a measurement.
{"material": "Pm-3m LaPd₃(100) on R-3m Cs₂O(0001)", "family": "metals on semiconductors and insulators", "design": {"substrate": "Cs2O", "film": "LaPd3", "fit": 1}, "method": "One abrupt interface between two stoichiometric slabs in vacuum, at 0 K, with the film strained to the substrate. Indices are on the axes of each space group's standard setting. Each crystal was relaxed beforehand in r²SCAN+rVV10 in VASP. The learned potential PET-MAD ranked its faces and endings, and with D3 chose the arrangement, and but for magnetic metals and some other magnets set the film's thinning and inner displacements and each slab's far face, which DFT holds as they are. r²SCAN+rVV10 in our DFT code (PAW, 480 eV, dipole correction) relaxed up to 6 Å on each side of the interface, and the same atoms of each slab alone, for up to three pairs of endings. The values are those of the pair with the highest work of separation less the cost of its two cuts, which is the potential's. Band edges are those of the unstrained bulk crystals in HSE06, plus any spin–orbit shift from r²SCAN in VASP, lined up by the atoms' potentials in each slab's middle, and followed to the interface along any field there.", "check_against_measurements": {"summary": "The barriers were compared with published measurements on 249 pairs, whatever face was measured and with a pair's two barriers related by its measured gap, and were 0.45 eV off for electrons and 0.53 for holes (root mean square), with the largest misses on wide gaps. Their differences between two substrates under one metal beat predicting none, though for electrons only narrowly without the gaps of over 5 eV, but those between two metals on one substrate didn't: they were 0.44 eV off against 0.38, though 70% of those measured at 0.2 eV or more had the right sign. The works were compared with those of 62 pairs, mostly from liquid drops on ceramics or glass and then raised by 28% (the median by which the solid metals' calculated surface energies exceed their liquids' measured surface tensions), and were 0.76 J/m² too high on average, most of all on nitrides, SiC and diamond, and their differences were worse than predicting none (1.04 against 0.54 J/m²). The dipole is unchecked. Where two metals' barriers were calculated to differ by 0.65 eV or more, the measured difference was typically a third of that, so a ranking of metals is the calculation's, and may not hold in real contacts. The 25 electron barriers that were calculated at 0.6 eV or less, with 1.5 eV or more for holes, were 0.5 eV too low on average. About a fifth of the library was added after this comparison: most of its magnets, ordered alloys and semimetals, every crystal of over 24 atoms, and those with Pr, Nd or a noble gas. Eleven electron barriers with those metals, seven of them Cr's, were then 0.77 eV off, or 0.43 without Cr on BN, which was 2.2 eV too low. Three more were stopped unfinished.", "properties": {"electron barrier": {"bar": "missed, with an error in a change of substrate of 0.63 eV, against a bar of 0.40 and 1.31 for predicting no change", "least_change_taken_as_resolved": "0.65 eV"}, "hole barrier": {"bar": "missed, with an error in a change of substrate of 0.80 eV, against a bar of 0.40 and 1.71 for predicting no change", "least_change_taken_as_resolved": "0.8 eV"}}, "failed": {"a barrier's change between two metals on one substrate": "an error of 0.44 eV, against a bar of 0.40 and 0.38 for predicting no change", "work of separation": "an error in a change of 1.04 J/m², against a bar of 0.45 and 0.54 for predicting no change"}}, "known_limit": "Against measurements of liquid metals on crystals with a gap, this method's works of separation did worse than predicting no change. They are those of ideal, clean faces, and can be many times the measured ones, above all on diamond, SiC and nitrides. Where a line on other endings gives only their values, their warnings weren't printed. Such an ending may have a field, charge in its bands, next to no gap or rearranged atoms, as about half of those in a test of junctions did. Our DFT code often warns that a k-mesh, which is shifted off Γ, lacks the crystal's symmetry. For 107 bulk crystals with that warning, the HSE06 gaps were within 0.1 eV of VASP's. Its effect on the slabs is untested.", "warnings": ["Nothing tests whether the two crystals would react, or whether this interface could be grown. Other faces, endings or oxygen contents can give very different values."], "caution": "Some of these results are doubtful; see the notes after them.", "substrate": {"formula": "Cs2O", "space_group": "R-3m", "lattice_lengths_A": [4.155, 4.155, 19.272], "face": "(0001)", "cells_in_the_ending": 1, "outer_planes_before_relaxing": "Cs, O at 1.5 Å", "hse06_gap_eV": 2.27, "r2scan_rvv10_gap_without_spin_orbit_coupling_eV": 1.58, "spin_orbit_coupling_included": true, "bare_ionisation_energy_eV": 2.23, "bare_electron_affinity_eV": -0.03}, "film": {"formula": "LaPd3", "space_group": "Pm-3m", "lattice_lengths_A": [4.184, 4.184, 4.184], "face": "(100)", "cells_in_the_ending": 1, "outer_planes_before_relaxing": "Pd₂, LaPd at 2.1 Å", "note": "The lattice lengths are the unstrained crystal's, and the bare levels the strained film's.", "bare_work_function_eV": 4.82}, "fit": "5 cells of LaPd₃(100) on 6 of Cs₂O(0001), with [010] along [1-210], in 89.7 Å² and 114 atoms; the film is strained by +3.2% and −0.7% in the plane and −1.0% along its normal", "values": {"electron_barrier_eV": 1.67, "hole_barrier_eV": 0.6, "work_of_separation_J_per_m2": 0.73, "shortest_distance_across_A": 3.13, "interface_dipole_eV": 3.18}, "standard_errors": {"electron_barrier_eV": 0.2, "hole_barrier_eV": 0.2, "interface_dipole_eV": 0.2}, "definitions": {"electron_barrier_eV": "The substrate's conduction edge less the Fermi level.", "hole_barrier_eV": "The Fermi level less the substrate's valence edge.", "work_of_separation_J_per_m2": "The energy to part the interface into two relaxed slabs, with the film still strained.", "shortest_distance_across_A": "The shortest distance between an atom of the substrate and one of the film.", "interface_dipole_eV": "How far joining raises the film's levels against the substrate's, from where a common vacuum level puts them.", "standard_errors": "Rough allowances for tied endings, a field in a slab, charge in r²SCAN's bands or a semimetal's gap on the k-mesh. They aren't statistical, and leave out the method's own error."}, "search": ["the learned potential PET-MAD, with D3's dispersion, relaxed 32 placings of 2 pairs of endings, and has a work of separation of 0.75 J/m² for this one", "Cs₂O ends, before relaxing and in one cell of its face, in Cs, O at 1.5 Å", "LaPd₃ ends, before relaxing and in one cell of its face, in Pd₂, LaPd at 2.1 Å"], "other_endings": ["in the same DFT with LaPd₃ ending in LaPd, Pd₂ at 2.1 Å, which ranks 0.41 J/m² behind: electron barrier 1.58 eV, hole barrier 0.69 eV, dipole +1.53 eV and work of separation 0.34 J/m² (its joined cell's furthest atom, of Pd, moved 0.27 Å; less sure, for states deep in a bare slab's gap)"], "bonding": "shortest distance across 3.13 Å (Pd–Cs, the film's atom first); contacts within 1.17 times their covalent radii and 0.7 Å of both atoms' shortest: Pd–Cs 17.8 per nm² at 3.13–3.93 Å", "structure": {"cell_A": [[4.155, 0.0, 0.0], [0.0, 21.588, 0.0], [0.0, 0.0, 43.2]], "symbols": "Cs O Cs Cs O Cs Cs O Cs Cs O Cs Cs O Cs Cs O Cs Cs O Cs Cs O Cs Cs O Cs Cs O Cs Cs O Cs Cs O Cs Cs O Cs Cs O Cs Cs O Cs Cs O Cs Cs O Cs Cs O Cs La Pd Pd Pd La Pd Pd Pd La Pd Pd Pd La Pd Pd Pd La Pd Pd Pd La Pd Pd Pd La Pd Pd Pd La Pd Pd Pd La Pd Pd Pd La Pd Pd Pd La Pd Pd Pd La Pd Pd Pd La Pd Pd Pd La Pd Pd Pd La Pd Pd Pd", "substrate_atoms": 54, "positions_from_the_learned_potential_A": [[2.08, 3.6, 7.05], [4.15, 2.41, 8.6], [2.08, 1.2, 10.06], [4.15, 2.4, 13.38], [2.08, 1.2, 14.9], [0.0, 0.0, 16.41], [2.09, 1.23, 19.6], [0.02, 0.02, 20.94], [4.15, 2.44, 22.69], [0.01, 7.2, 7.05], [2.08, 6.01, 8.6], [0.01, 4.8, 10.06], [2.08, 6.0, 13.38], [4.15, 4.8, 14.9], [2.08, 3.6, 16.41], [0.02, 4.78, 19.59], [2.08, 3.63, 21.0], [2.1, 6.02, 22.6], [2.08, 10.8, 7.05], [4.15, 9.61, 8.6], [2.08, 8.4, 10.06], [4.15, 9.59, 13.38], [2.08, 8.4, 14.9], [0.0, 7.2, 16.41], [2.09, 8.4, 19.55], [0.02, 7.2, 20.9], [0.05, 9.6, 22.61], [0.01, 14.39, 7.05], [2.08, 13.21, 8.6], [0.01, 11.99, 10.06], [2.08, 13.19, 13.38], [4.15, 11.99, 14.9], [2.08, 10.79, 16.41], [4.13, 11.98, 19.58], [2.07, 10.8, 20.95], [2.05, 13.21, 22.62], [2.08, 17.99, 7.05], [4.15, 16.81, 8.6], [2.08, 15.59, 10.06], [4.15, 16.79, 13.38], [2.08, 15.59, 14.9], [0.0, 14.39, 16.41], [2.07, 15.59, 19.56], [4.12, 14.39, 20.94], [4.14, 16.75, 22.62], [0.01, 0.0, 7.05], [2.08, 20.4, 8.6], [0.01, 19.19, 10.06], [2.08, 20.39, 13.38], [4.15, 19.19, 14.9], [2.08, 17.99, 16.41], [0.0, 19.18, 19.58], [2.07, 17.97, 20.93], [2.12, 20.4, 22.59], [4.02, 11.37, 36.15], [1.94, 9.21, 35.77], [4.02, 9.21, 33.97], [1.94, 11.37, 34.0], [4.01, 11.37, 31.88], [1.94, 9.21, 31.89], [4.01, 9.21, 29.86], [1.94, 11.38, 29.85], [4.01, 11.38, 27.72], [1.94, 9.2, 27.87], [4.01, 9.21, 25.88], [1.93, 11.33, 25.84], [4.02, 7.05, 36.15], [1.94, 4.89, 35.77], [4.02, 4.89, 33.97], [1.94, 7.05, 34.0], [4.01, 7.05, 31.88], [1.94, 4.89, 31.89], [4.02, 4.89, 29.86], [1.93, 7.04, 29.85], [4.01, 7.03, 27.73], [1.94, 4.88, 27.84], [4.02, 4.89, 25.83], [1.93, 7.09, 25.84], [4.02, 2.74, 36.15], [1.94, 0.57, 35.77], [4.02, 0.58, 33.97], [1.94, 2.73, 34.0], [4.01, 2.74, 31.88], [1.94, 0.58, 31.89], [4.02, 0.58, 29.86], [1.94, 2.74, 29.85], [4.02, 2.73, 27.7], [1.93, 0.58, 27.86], [4.01, 0.56, 25.86], [1.94, 2.72, 25.82], [4.02, 20.01, 36.15], [1.94, 17.84, 35.77], [4.02, 17.85, 33.97], [1.94, 20.0, 34.0], [4.01, 20.01, 31.88], [1.94, 17.85, 31.89], [4.02, 17.84, 29.86], [1.94, 20.01, 29.86], [4.01, 20.01, 27.75], [1.93, 17.85, 27.87], [4.01, 17.87, 25.87], [1.93, 19.99, 25.87], [4.02, 15.69, 36.15], [1.94, 13.52, 35.77], [4.02, 13.53, 33.97], [1.94, 15.69, 34.0], [4.01, 15.69, 31.88], [1.94, 13.53, 31.89], [4.02, 13.53, 29.85], [1.94, 15.69, 29.85], [4.02, 15.69, 27.7], [1.94, 13.53, 27.84], [4.02, 13.54, 25.84], [1.94, 15.71, 25.82]], "relaxed_positions_A": [[2.08, 3.6, 7.05], [4.15, 2.41, 8.6], [2.08, 1.2, 10.06], [4.15, 2.4, 13.38], [2.08, 1.2, 14.9], [0.0, 0.0, 16.41], [2.08, 1.22, 19.72], [0.01, 0.01, 21.09], [4.15, 2.43, 22.81], [0.01, 7.2, 7.05], [2.08, 6.01, 8.6], [0.01, 4.8, 10.06], [2.08, 6.0, 13.38], [4.15, 4.8, 14.9], [2.08, 3.6, 16.41], [0.01, 4.78, 19.71], [2.08, 3.62, 21.15], [2.09, 6.01, 22.75], [2.08, 10.8, 7.05], [4.15, 9.61, 8.6], [2.08, 8.4, 10.06], [4.15, 9.59, 13.38], [2.08, 8.4, 14.9], [0.0, 7.2, 16.41], [2.09, 8.39, 19.69], [0.01, 7.19, 21.07], [0.02, 9.62, 22.72], [0.01, 14.39, 7.05], [2.08, 13.21, 8.6], [0.01, 11.99, 10.06], [2.08, 13.19, 13.38], [4.15, 11.99, 14.9], [2.08, 10.79, 16.41], [4.15, 12.01, 19.69], [2.08, 10.8, 21.08], [2.07, 13.21, 22.77], [2.08, 17.99, 7.05], [4.15, 16.81, 8.6], [2.08, 15.59, 10.06], [4.15, 16.79, 13.38], [2.08, 15.59, 14.9], [0.0, 14.39, 16.41], [2.07, 15.59, 19.69], [4.15, 14.39, 21.11], [4.15, 16.77, 22.75], [0.01, 0.0, 7.05], [2.08, 20.4, 8.6], [0.01, 19.19, 10.06], [2.08, 20.39, 13.38], [4.15, 19.19, 14.9], [2.08, 17.99, 16.41], [0.01, 19.19, 19.69], [2.09, 17.98, 21.07], [2.11, 20.39, 22.72], [4.02, 11.37, 36.13], [1.94, 9.21, 35.75], [4.02, 9.21, 33.95], [1.94, 11.37, 33.97], [4.01, 11.37, 31.86], [1.94, 9.21, 31.87], [4.01, 9.21, 29.85], [1.93, 11.38, 29.83], [4.01, 11.38, 27.72], [1.93, 9.21, 27.83], [4.0, 9.2, 25.83], [1.93, 11.3, 25.79], [4.02, 7.05, 36.13], [1.94, 4.89, 35.75], [4.02, 4.89, 33.95], [1.94, 7.05, 33.97], [4.01, 7.05, 31.86], [1.94, 4.89, 31.87], [4.01, 4.89, 29.84], [1.93, 7.04, 29.84], [4.01, 7.04, 27.73], [1.94, 4.89, 27.79], [4.02, 4.89, 25.79], [1.93, 7.12, 25.8], [4.02, 2.74, 36.13], [1.94, 0.57, 35.75], [4.02, 0.58, 33.95], [1.94, 2.73, 33.97], [4.01, 2.73, 31.86], [1.94, 0.58, 31.87], [4.01, 0.58, 29.84], [1.94, 2.74, 29.83], [4.01, 2.73, 27.71], [1.93, 0.58, 27.81], [4.01, 0.56, 25.8], [1.94, 2.72, 25.78], [4.02, 20.01, 36.13], [1.94, 17.84, 35.75], [4.02, 17.85, 33.95], [1.94, 20.0, 33.97], [4.01, 20.01, 31.86], [1.94, 17.85, 31.87], [4.01, 17.84, 29.85], [1.93, 20.01, 29.84], [4.01, 20.01, 27.74], [1.93, 17.85, 27.82], [4.0, 17.87, 25.82], [1.93, 19.98, 25.82], [4.02, 15.69, 36.13], [1.94, 13.52, 35.75], [4.02, 13.53, 33.95], [1.94, 15.68, 33.97], [4.01, 15.69, 31.86], [1.94, 13.53, 31.87], [4.01, 13.53, 29.83], [1.94, 15.68, 29.83], [4.01, 15.69, 27.71], [1.94, 13.53, 27.78], [4.02, 13.53, 25.79], [1.94, 15.72, 25.78]], "largest_force_eV_per_A": 0.03}, "notes_on_the_results": {"warnings": ["Alone, the slab of Cs₂O has states deep in its gap, as a face that isn't fully reconstructed does. Its bare levels, the dipole and the work may therefore be far from a real surface's.", "The Fermi level has reached r²SCAN's own valence band, whose carriers hold it back, so the barriers are less sure. The edges are read just behind the relaxed atoms."]}, "run_times": ["structure search with the learned potential PET-MAD and D3 (114 atoms): 154 s on 16 vCPUs (AMD EPYC).", "r²SCAN+rVV10 potentials and edges of a bulk crystal in our DFT code (3 atoms): 3 s on 16 vCPUs (AMD EPYC).", "HSE06 band edges of a bulk crystal in our DFT code (3 atoms): 13 s on 16 vCPUs (Intel Xeon).", "r²SCAN+rVV10 relaxation of a slab in our DFT code, 4 runs (60 to 114 atoms): 42 to 1,425 s each on 16 vCPUs (AMD EPYC).", "r²SCAN+rVV10 single point of a slab in our DFT code, 4 runs (60 to 114 atoms): 56 to 642 s each on 16 vCPUs (AMD EPYC, Intel Xeon).", "r²SCAN+rVV10 relaxation of a slab in our DFT code (54 atoms): 159 s on 16 vCPUs (AMD EPYC).", "r²SCAN+rVV10 single point of a slab in our DFT code (54 atoms): 261 s on 16 vCPUs (Intel Xeon)."]}